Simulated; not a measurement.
{"material": "I4/mmm Ba₂ZrS₄(110) on Fd-3m La₂Hf₂O₇(110)", "family": "junctions of semiconductors and insulators", "design": {"substrate": "La2Hf2O7", "film": "Ba2ZrS4", "fit": 1}, "method": "One abrupt interface between two stoichiometric slabs in vacuum, at 0 K, with the film strained to the substrate. Indices are on the axes of each space group's standard setting. Each crystal was relaxed beforehand in r²SCAN+rVV10 in VASP. The learned potential PET-MAD ranked its faces and endings, and with D3 chose the arrangement, and but for magnetic metals and some other magnets set the film's thinning and inner displacements and each slab's far face, which DFT holds as they are. r²SCAN+rVV10 in our DFT code (PAW, 480 eV, dipole correction) relaxed up to 6 Å on each side of the interface, and the same atoms of each slab alone, for up to three pairs of endings. The values are those of the pair with the highest work of separation less the cost of its two cuts, which is the potential's less what the bare slabs gain in DFT. Band edges are those of the unstrained bulk crystals in HSE06, plus any spin–orbit shift from r²SCAN in VASP, lined up by the atoms' potentials in each slab's middle, and followed to the interface along any field there.", "check_against_measurements": {"summary": "The valence offsets were compared with published measurements on 103 pairs, whatever face was measured, and the conduction offsets on 40, many of them derived from measured gaps. They were 0.91 and 0.93 eV off (root mean square). Half of the valence offsets were within 0.38 eV, but 19 missed by over 1 eV, and the worst by 3.9 eV. Sorted afterwards, those with a face that is said to be made neutral by a partly filled plane, or with a warning of a field, did no better than predicting no change, and those with a gap of over 6 eV were about 1.2 eV off. The work and the dipole are unchecked. About a fifth of the library was added after this comparison: most of its magnets, ordered alloys and semimetals, every crystal of over 24 atoms, and those with Pr, Nd or a noble gas.", "properties": {"valence offset": {"bar": "missed, with a mean error in a change of 0.92 eV, against a bar of 0.35 and 1.76 for predicting no change", "least_change_taken_as_resolved": "0.95 eV"}, "conduction offset": {"bar": "missed, with a mean error in a change of 0.70 eV, against a bar of 0.35 and 1.42 for predicting no change", "least_change_taken_as_resolved": "0.95 eV"}}}, "known_limit": "Our DFT code often warns that a k-mesh, which is shifted off Γ, lacks the crystal's symmetry. For 107 bulk crystals with that warning, the HSE06 gaps were within 0.1 eV of VASP's. Its effect on the slabs is untested.", "warnings": ["Nothing tests how far the two crystals would react in time, or whether this interface could be grown. Other faces, endings or oxygen contents can give very different values."], "caution": "Some of these results are doubtful; see the notes after them.", "substrate": {"formula": "La2Hf2O7", "space_group": "Fd-3m", "lattice_lengths_A": [10.736, 10.736, 10.736], "face": "(110)", "cells_in_the_ending": 1, "outer_planes_before_relaxing": "O₂, LaHf at 0.3 Å, O₂ at 0.7 Å, La₂Hf₂O₆ at 2.2 Å (the cut goes through a plane of O₄, and leaves it partly filled, with O₂)", "on_the_relaxed_bare_face": "each element's outermost atom lies at a depth of 0.0 Å for O, 0.2 Å for La and 0.3 Å for Hf", "hse06_gap_eV": 5.9, "r2scan_rvv10_gap_without_spin_orbit_coupling_eV": 4.76, "spin_orbit_coupling_included": true, "bare_ionisation_energy_eV": 6.66, "bare_electron_affinity_eV": 0.75}, "film": {"formula": "Ba2ZrS4", "space_group": "I4/mmm", "lattice_lengths_A": [4.958, 4.958, 15.764], "face": "(110)", "cells_in_the_ending": 1, "outer_planes_before_relaxing": "S, Ba₂ZrS₂ at 1.8 Å (the cut goes through a plane of S₂, and leaves it partly filled, with S)", "on_the_relaxed_bare_face": "each element's outermost atom lies at a depth of 0.0 Å for S, 1.4 Å for Zr and 1.8 Å for Ba", "note": "The lattice lengths are the unstrained crystal's, and the bare levels the strained film's.", "hse06_gap_eV": 1.36, "r2scan_rvv10_gap_without_spin_orbit_coupling_eV": 0.9, "spin_orbit_coupling_included": true, "bare_ionisation_energy_eV": 6.33, "bare_electron_affinity_eV": 4.97}, "fit": "3 cells of Ba₂ZrS₄(110) on 2 of La₂Hf₂O₇(110), with [3-3-1] along [1-1-2], in 163.0 Å² and 367 atoms; the film is strained by +2.1% and −3.7% in the plane and +0.4% along its normal", "values": {"valence_offset_eV": 1.75, "conduction_offset_eV": -2.79, "work_of_separation_J_per_m2": 0.67, "shortest_distance_across_A": 1.99, "interface_dipole_eV": 1.43, "alignment": "straddling (type I), with the lower conduction edge in Ba₂ZrS₄ and the higher valence edge in Ba₂ZrS₄"}, "standard_errors": {}, "definitions": {"valence_offset_eV": "The film's valence edge less the substrate's.", "conduction_offset_eV": "The film's conduction edge less the substrate's.", "work_of_separation_J_per_m2": "The energy to part the interface into two relaxed slabs, with the film still strained.", "shortest_distance_across_A": "The shortest distance between an atom of the substrate and one of the film.", "interface_dipole_eV": "How far joining raises the film's levels against the substrate's, from where a common vacuum level puts them."}, "search": ["the learned potential PET-MAD, with D3's dispersion, relaxed 32 placings, and has a work of separation of 0.67 J/m² for this one", "La₂Hf₂O₇ ends, before relaxing and in one cell of its face, in O₂, LaHf at 0.3 Å, O₂ at 0.7 Å, La₂Hf₂O₆ at 2.2 Å (the cut goes through a plane of O₄, and leaves it partly filled, with O₂)", "Ba₂ZrS₄ ends, before relaxing and in one cell of its face, in S, Ba₂ZrS₂ at 1.8 Å (the cut goes through a plane of S₂, and leaves it partly filled, with S)"], "other_endings": [], "bonding": "shortest distance across 1.99 Å (Zr–O, the film's atom first); contacts within 1.17 times their covalent radii and 0.7 Å of both atoms' shortest: Zr–O 1.2 per nm² at 1.99–2.03 Å, Ba–O 1.2 per nm² at 2.60–2.96 Å, S–Hf 1.2 per nm² at 2.69–2.80 Å, S–La 2.5 per nm² at 2.91–3.28 Å, Ba–La 0.6 per nm² at 3.83 Å", "structure": {"cell_A": [[7.592, 10.736, 0.0], [-7.592, 10.736, 0.0], [0.0, 0.0, 60.48]], "symbols": "O O La Hf O O La La Hf Hf O O O O O O O O O O La La Hf Hf O O O O La La Hf Hf O O O O O O O O O O La La Hf Hf O O O O La La Hf Hf O O O O O O O O O O La La Hf Hf O O O O La La Hf Hf O O O O O O O O O O La La Hf Hf O O O O La La Hf Hf O O O O O O O O La Hf O O O O La Hf O O La La Hf Hf O O O O O O O O O O La La Hf Hf O O O O La La Hf Hf O O O O O O O O O O La La Hf Hf O O O O La La Hf Hf O O O O O O O O O O La La Hf Hf O O O O La La Hf Hf O O O O O O O O O O La La Hf Hf O O O O La La Hf Hf O O O O O O O O La Hf O O S Ba Ba Zr S S S S Ba Ba Zr S S S S Ba Ba Zr S S S S Ba Ba Zr S S S S Ba Ba Zr S S S S Ba Ba Zr S S S S Ba Ba Zr S S S S Ba Ba Zr S S S S Ba Ba Zr S S S S Ba Ba Zr S S S S Ba Ba Zr S S S S Ba Ba Zr S S S S Ba Ba Zr S S S S Ba Ba Zr S S S S Ba Ba Zr S S S S Ba Ba Zr S S S S Ba Ba Zr S S S S Ba Ba Zr S S S S Ba Ba Zr S S S S Ba Ba Zr S S S S Ba Ba Zr S S S", "substrate_atoms": 220, "positions_from_the_learned_potential_A": [[-1.69, 18.84, 7.91], [1.69, 8.11, 7.9], [3.79, 9.57, 8.11], [-0.0, 19.97, 8.25], [-6.12, 10.75, 8.46], [-1.47, 10.75, 8.46], [1.92, 6.7, 9.87], [-1.92, 17.43, 9.87], [-5.79, 11.94, 10.06], [-1.8, 11.94, 10.06], [3.79, 8.3, 9.93], [0.0, 16.24, 10.01], [0.0, 12.86, 9.99], [-3.8, 11.46, 9.74], [0.0, 19.28, 10.06], [-3.8, 15.92, 9.98], [1.58, 10.7, 11.57], [-5.34, 13.44, 11.43], [-2.26, 13.44, 11.43], [6.01, 10.7, 11.57], [-0.0, 14.78, 11.73], [3.8, 9.26, 11.97], [-0.0, 9.32, 11.96], [-3.8, 14.83, 11.76], [-1.58, 18.81, 12.24], [-2.24, 16.1, 12.25], [2.24, 5.36, 12.25], [1.58, 8.07, 12.24], [-1.9, 12.08, 13.78], [-5.69, 12.08, 13.78], [-1.9, 17.45, 13.78], [1.9, 6.71, 13.78], [-0.0, 13.42, 13.78], [3.8, 10.74, 13.78], [3.8, 7.57, 13.78], [-0.0, 5.85, 13.78], [-3.8, 13.9, 13.78], [-0.0, 10.26, 13.78], [-2.24, 16.1, 15.33], [-1.56, 18.79, 15.33], [1.56, 8.05, 15.33], [2.24, 5.37, 15.33], [3.8, 9.39, 15.67], [-0.0, 4.03, 15.67], [-3.8, 14.76, 15.67], [-0.0, 9.39, 15.67], [-5.35, 13.42, 16.01], [1.56, 10.74, 16.01], [6.03, 10.74, 16.01], [-2.24, 13.42, 16.01], [1.9, 6.71, 17.57], [-1.9, 17.45, 17.57], [-5.69, 12.08, 17.57], [-1.9, 12.08, 17.57], [3.8, 8.05, 17.57], [0.0, 5.37, 17.57], [0.0, 2.2, 17.57], [-3.8, 11.22, 17.57], [0.0, 8.53, 17.57], [-3.8, 15.62, 17.57], [-6.03, 10.74, 19.13], [-5.35, 13.42, 19.13], [-2.24, 13.42, 19.13], [-1.56, 10.74, 19.13], [-0.0, 4.03, 19.47], [3.8, 9.39, 19.47], [-0.0, 9.39, 19.47], [-3.8, 14.76, 19.47], [-1.56, 18.79, 19.81], [-2.24, 16.1, 19.81], [2.24, 5.37, 19.81], [1.56, 8.05, 19.81], [-1.92, 12.14, 21.36], [-5.68, 12.14, 21.35], [-1.87, 17.41, 21.36], [1.88, 6.66, 21.37], [0.01, 2.71, 21.39], [-3.81, 10.76, 21.36], [3.8, 7.55, 21.37], [0.0, 5.85, 21.34], [-3.81, 13.92, 21.42], [-0.06, 10.25, 21.37], [-2.22, 16.09, 22.89], [-1.55, 18.78, 22.95], [1.57, 8.06, 22.87], [2.24, 5.38, 22.94], [3.76, 9.17, 23.15], [-0.05, 4.05, 23.41], [-3.77, 14.87, 23.42], [0.02, 9.33, 23.2], [-5.35, 13.51, 23.79], [-6.03, 10.76, 23.75], [-1.57, 10.7, 23.65], [-2.23, 13.47, 23.73], [1.92, 6.54, 25.39], [-1.85, 17.47, 25.25], [-5.79, 12.12, 25.16], [-1.79, 12.0, 25.09], [3.76, 8.22, 25.32], [-0.01, 5.46, 25.13], [-0.09, 2.11, 25.13], [-3.79, 11.6, 25.49], [0.0, 8.41, 25.07], [-3.75, 15.91, 25.19], [-6.19, 11.05, 26.99], [-1.39, 10.82, 26.72], [3.84, 9.71, 27.01], [-0.09, 9.23, 26.88], [-1.24, 18.52, 27.36], [1.05, 7.58, 27.63], [-1.69, 8.11, 7.91], [1.69, 18.85, 7.9], [-3.8, 9.57, 8.11], [-0.0, 9.23, 8.25], [1.48, 10.75, 8.46], [6.12, 10.75, 8.46], [1.92, 17.43, 9.87], [-1.92, 6.7, 9.87], [1.8, 11.94, 10.06], [5.79, 11.94, 10.06], [-3.8, 8.3, 9.93], [0.0, 5.51, 10.01], [0.0, 2.12, 9.99], [3.8, 11.46, 9.74], [0.0, 8.55, 10.06], [3.8, 15.92, 9.98], [-6.01, 10.7, 11.57], [2.26, 13.44, 11.43], [5.34, 13.44, 11.43], [-1.58, 10.7, 11.57], [-0.0, 4.04, 11.73], [-3.8, 9.26, 11.97], [-0.0, 20.06, 11.96], [3.79, 14.83, 11.76], [-1.58, 8.07, 12.24], [-2.24, 5.36, 12.25], [2.24, 16.1, 12.25], [1.58, 18.81, 12.24], [5.69, 12.08, 13.78], [1.9, 12.08, 13.78], [-1.9, 6.71, 13.78], [1.9, 17.45, 13.78], [-0.0, 2.68, 13.78], [-3.8, 10.74, 13.78], [-3.8, 7.57, 13.78], [-0.0, 16.59, 13.78], [3.8, 13.9, 13.78], [0.0, 20.99, 13.78], [-2.24, 5.37, 15.33], [-1.56, 8.05, 15.33], [1.56, 18.79, 15.33], [2.24, 16.1, 15.33], [-3.8, 9.39, 15.67], [-0.0, 14.76, 15.67], [3.8, 14.76, 15.67], [-0.0, 20.13, 15.67], [2.24, 13.42, 16.01], [-6.03, 10.74, 16.01], [-1.56, 10.74, 16.01], [5.35, 13.42, 16.01], [1.9, 17.45, 17.57], [-1.9, 6.71, 17.57], [1.9, 12.08, 17.57], [5.69, 12.08, 17.57], [-3.8, 8.05, 17.57], [0.0, 16.1, 17.57], [0.0, 12.94, 17.57], [3.8, 11.22, 17.57], [0.0, 19.27, 17.57], [3.8, 15.62, 17.57], [1.56, 10.74, 19.13], [2.24, 13.42, 19.13], [5.35, 13.42, 19.13], [6.03, 10.74, 19.13], [-0.0, 14.76, 19.47], [-3.8, 9.39, 19.47], [-0.0, 20.13, 19.47], [3.8, 14.76, 19.47], [-1.56, 8.05, 19.81], [-2.24, 5.37, 19.81], [2.24, 16.1, 19.81], [1.56, 18.79, 19.81], [5.65, 12.15, 21.35], [1.94, 12.16, 21.34], [-1.89, 6.68, 21.35], [1.88, 17.41, 21.36], [-0.01, 13.44, 21.39], [3.8, 10.71, 21.36], [-3.8, 7.56, 21.35], [0.0, 16.58, 21.33], [3.79, 13.92, 21.37], [0.03, 21.04, 21.38], [-2.23, 5.36, 22.88], [-1.57, 8.08, 22.88], [1.53, 18.9, 22.75], [2.23, 16.1, 22.89], [-3.87, 9.22, 23.14], [0.05, 14.8, 23.41], [3.78, 14.85, 23.4], [-0.0, 20.1, 23.23], [2.24, 13.43, 23.61], [1.67, 10.74, 23.4], [5.88, 10.72, 23.47], [5.33, 13.44, 23.6], [1.96, 17.35, 25.58], [-1.94, 6.74, 25.15], [1.84, 11.92, 24.99], [5.71, 11.96, 24.98], [-3.91, 8.22, 25.14], [0.03, 16.26, 25.08], [0.06, 12.84, 25.19], [3.78, 11.85, 25.66], [0.18, 19.28, 25.13], [3.82, 15.88, 25.15], [1.62, 10.26, 26.09], [6.0, 10.44, 26.28], [-3.68, 9.68, 27.0], [0.02, 19.99, 26.98], [-1.87, 8.2, 27.06], [-5.76, 8.42, 27.51], [1.34, 9.67, 52.58], [-4.05, 14.62, 50.81], [-0.87, 11.04, 50.8], [1.34, 14.92, 51.14], [-1.04, 14.26, 51.14], [-3.87, 10.68, 51.16], [1.34, 12.76, 49.32], [1.35, 9.13, 49.16], [-4.17, 10.96, 47.46], [-0.74, 14.54, 47.46], [1.34, 11.07, 47.53], [-1.2, 10.96, 47.5], [-3.71, 14.55, 47.5], [1.34, 9.22, 45.74], [1.34, 12.8, 45.74], [-4.14, 14.59, 43.97], [-0.78, 11.01, 43.98], [1.34, 14.58, 43.98], [-1.18, 14.59, 43.97], [-3.74, 11.01, 43.98], [1.34, 12.8, 42.21], [1.34, 9.22, 42.22], [-4.14, 11.01, 40.45], [-0.78, 14.59, 40.46], [1.34, 11.0, 40.46], [-1.18, 11.01, 40.45], [-3.74, 14.59, 40.46], [1.34, 9.22, 38.69], [1.34, 12.8, 38.7], [-4.14, 14.59, 36.93], [-0.78, 11.01, 36.93], [1.34, 14.58, 36.93], [-1.18, 14.59, 36.93], [-3.74, 11.01, 36.94], [1.34, 12.8, 35.17], [1.34, 9.22, 35.17], [-4.23, 11.0, 33.39], [-0.73, 14.61, 33.47], [1.33, 10.98, 33.45], [-1.22, 10.96, 33.51], [-3.73, 14.44, 33.33], [1.55, 9.12, 31.86], [1.37, 12.69, 31.68], [-3.99, 14.72, 30.08], [-1.02, 11.16, 30.4], [1.52, 14.63, 29.98], [-1.0, 14.39, 30.0], [-3.99, 11.1, 29.59], [1.37, 10.27, 28.88], [1.34, 2.51, 52.58], [-4.05, 7.46, 50.81], [-0.87, 3.88, 50.8], [1.34, 7.76, 51.14], [-1.04, 7.1, 51.14], [3.72, 14.26, 51.16], [1.34, 5.6, 49.32], [1.35, 1.97, 49.16], [3.42, 14.54, 47.46], [-0.74, 7.38, 47.46], [1.34, 3.91, 47.53], [-1.2, 3.81, 47.5], [-3.71, 7.39, 47.5], [1.34, 2.06, 45.74], [1.34, 5.64, 45.74], [-4.14, 7.43, 43.97], [-0.78, 3.85, 43.98], [1.34, 7.43, 43.98], [-1.18, 7.43, 43.97], [3.86, 14.59, 43.98], [1.34, 5.64, 42.21], [1.34, 2.06, 42.22], [3.45, 14.59, 40.45], [-0.78, 7.43, 40.46], [1.34, 3.85, 40.46], [-1.18, 3.86, 40.45], [-3.74, 7.43, 40.46], [1.34, 2.06, 38.69], [1.34, 5.64, 38.7], [-4.14, 7.43, 36.93], [-0.78, 3.85, 36.93], [1.34, 7.43, 36.93], [-1.18, 7.43, 36.93], [3.86, 14.59, 36.94], [1.34, 5.64, 35.17], [1.34, 2.06, 35.17], [3.48, 14.55, 33.55], [-0.74, 7.45, 33.43], [1.34, 3.88, 33.25], [-1.16, 4.01, 33.36], [-3.73, 7.48, 33.42], [1.14, 2.14, 31.4], [1.52, 5.76, 31.5], [-4.26, 7.53, 29.99], [-0.84, 4.32, 30.08], [1.32, 7.82, 29.59], [-1.17, 7.63, 30.19], [3.93, 14.01, 30.05], [1.41, 3.3, 27.94], [1.34, 16.83, 52.58], [3.54, 11.04, 50.81], [-0.87, 18.19, 50.8], [-6.25, 11.34, 51.14], [6.55, 10.68, 51.14], [3.72, 7.1, 51.16], [-6.25, 9.18, 49.32], [1.35, 16.29, 49.16], [3.42, 7.38, 47.46], [6.85, 10.96, 47.46], [1.34, 18.23, 47.53], [-1.2, 18.12, 47.5], [3.88, 10.97, 47.5], [1.34, 16.38, 45.74], [-6.25, 9.22, 45.74], [3.45, 11.01, 43.97], [-0.78, 18.17, 43.98], [-6.25, 11.0, 43.98], [6.41, 11.01, 43.97], [3.86, 7.43, 43.98], [-6.25, 9.22, 42.21], [1.34, 16.38, 42.22], [3.45, 7.43, 40.45], [6.82, 11.01, 40.46], [1.34, 18.16, 40.46], [-1.18, 18.17, 40.45], [3.86, 11.01, 40.46], [1.34, 16.38, 38.69], [-6.25, 9.22, 38.7], [3.45, 11.01, 36.93], [-0.78, 18.17, 36.93], [-6.25, 11.0, 36.93], [6.41, 11.01, 36.93], [3.86, 7.43, 36.94], [-6.25, 9.22, 35.17], [1.34, 16.38, 35.17], [3.47, 7.38, 33.6], [6.93, 11.02, 33.51], [1.35, 18.25, 33.35], [-1.18, 17.99, 33.3], [3.95, 11.08, 33.66], [1.55, 16.31, 31.69], [-6.32, 9.19, 31.59], [3.84, 10.97, 30.64], [-0.75, 17.88, 29.86], [-6.28, 11.8, 28.89], [6.75, 10.58, 29.26], [3.82, 7.6, 29.42], [1.65, 16.13, 28.16]], "relaxed_positions_A": [[-1.69, 18.84, 7.91], [1.69, 8.11, 7.9], [3.79, 9.57, 8.11], [-0.0, 19.97, 8.25], [-6.12, 10.75, 8.46], [-1.47, 10.75, 8.46], [1.92, 6.7, 9.87], [-1.92, 17.43, 9.87], [-5.79, 11.94, 10.06], [-1.8, 11.94, 10.06], [3.79, 8.3, 9.93], [0.0, 16.24, 10.01], [0.0, 12.86, 9.99], [-3.8, 11.46, 9.74], [0.0, 19.28, 10.06], [-3.8, 15.92, 9.98], [1.58, 10.7, 11.57], [-5.34, 13.44, 11.43], [-2.26, 13.44, 11.43], [6.01, 10.7, 11.57], [-0.0, 14.78, 11.73], [3.8, 9.26, 11.97], [-0.0, 9.32, 11.96], [-3.8, 14.83, 11.76], [-1.58, 18.81, 12.24], [-2.24, 16.1, 12.25], [2.24, 5.36, 12.25], [1.58, 8.07, 12.24], [-1.9, 12.08, 13.78], [-5.69, 12.08, 13.78], [-1.9, 17.45, 13.78], [1.9, 6.71, 13.78], [0.0, 13.42, 13.78], [3.8, 10.74, 13.78], [3.8, 7.57, 13.78], [0.0, 5.85, 13.78], [-3.8, 13.9, 13.78], [0.0, 10.26, 13.78], [-2.24, 16.1, 15.33], [-1.56, 18.79, 15.33], [1.56, 8.05, 15.33], [2.24, 5.37, 15.33], [3.8, 9.39, 15.67], [0.0, 4.03, 15.67], [-3.8, 14.76, 15.67], [0.0, 9.39, 15.67], [-5.35, 13.42, 16.01], [1.56, 10.74, 16.01], [6.03, 10.74, 16.01], [-2.24, 13.42, 16.01], [1.9, 6.71, 17.57], [-1.9, 17.45, 17.57], [-5.69, 12.08, 17.57], [-1.9, 12.08, 17.57], [3.8, 8.05, 17.57], [0.0, 5.37, 17.57], [0.0, 2.2, 17.57], [-3.8, 11.22, 17.57], [0.0, 8.53, 17.57], [-3.8, 15.62, 17.57], [-6.03, 10.74, 19.13], [-5.35, 13.42, 19.13], [-2.24, 13.42, 19.13], [-1.56, 10.74, 19.13], [0.0, 4.03, 19.47], [3.8, 9.39, 19.47], [0.0, 9.39, 19.47], [-3.8, 14.76, 19.47], [-1.56, 18.79, 19.81], [-2.24, 16.1, 19.81], [2.24, 5.37, 19.81], [1.56, 8.05, 19.81], [-1.92, 12.14, 21.35], [-5.68, 12.14, 21.34], [-1.87, 17.41, 21.36], [1.88, 6.66, 21.36], [0.01, 2.71, 21.4], [-3.81, 10.76, 21.37], [3.8, 7.55, 21.38], [0.0, 5.86, 21.34], [-3.81, 13.93, 21.42], [-0.05, 10.25, 21.37], [-2.22, 16.09, 22.9], [-1.55, 18.78, 22.95], [1.56, 8.05, 22.89], [2.23, 5.37, 22.94], [3.77, 9.19, 23.15], [-0.05, 4.04, 23.42], [-3.77, 14.87, 23.43], [0.02, 9.33, 23.2], [-5.35, 13.5, 23.8], [-6.03, 10.77, 23.74], [-1.57, 10.71, 23.66], [-2.23, 13.47, 23.74], [1.91, 6.6, 25.3], [-1.86, 17.47, 25.24], [-5.79, 12.11, 25.15], [-1.79, 12.0, 25.09], [3.78, 8.25, 25.33], [-0.02, 5.48, 25.13], [-0.08, 2.11, 25.15], [-3.8, 11.57, 25.48], [-0.01, 8.44, 25.08], [-3.76, 15.92, 25.19], [-6.17, 11.04, 27.01], [-1.39, 10.83, 26.74], [3.85, 9.72, 27.03], [-0.1, 9.25, 26.89], [-1.25, 18.54, 27.37], [1.07, 7.6, 27.63], [-1.69, 8.11, 7.91], [1.69, 18.85, 7.9], [-3.8, 9.57, 8.11], [-0.0, 9.23, 8.25], [1.48, 10.75, 8.46], [6.12, 10.75, 8.46], [1.92, 17.43, 9.87], [-1.92, 6.7, 9.87], [1.8, 11.94, 10.06], [5.79, 11.94, 10.06], [-3.8, 8.3, 9.93], [0.0, 5.51, 10.01], [0.0, 2.12, 9.99], [3.8, 11.46, 9.74], [0.0, 8.55, 10.06], [3.8, 15.92, 9.98], [-6.01, 10.7, 11.57], [2.26, 13.44, 11.43], [5.34, 13.44, 11.43], [-1.58, 10.7, 11.57], [-0.0, 4.04, 11.73], [-3.8, 9.26, 11.97], [-0.0, 20.06, 11.96], [3.79, 14.83, 11.76], [-1.58, 8.07, 12.24], [-2.24, 5.36, 12.25], [2.24, 16.1, 12.25], [1.58, 18.81, 12.24], [5.69, 12.08, 13.78], [1.9, 12.08, 13.78], [-1.9, 6.71, 13.78], [1.9, 17.45, 13.78], [0.0, 2.68, 13.78], [-3.8, 10.74, 13.78], [-3.8, 7.57, 13.78], [0.0, 16.59, 13.78], [3.8, 13.9, 13.78], [0.0, 20.99, 13.78], [-2.24, 5.37, 15.33], [-1.56, 8.05, 15.33], [1.56, 18.79, 15.33], [2.24, 16.1, 15.33], [-3.8, 9.39, 15.67], [0.0, 14.76, 15.67], [3.8, 14.76, 15.67], [0.0, 20.13, 15.67], [2.24, 13.42, 16.01], [-6.03, 10.74, 16.01], [-1.56, 10.74, 16.01], [5.35, 13.42, 16.01], [1.9, 17.45, 17.57], [-1.9, 6.71, 17.57], [1.9, 12.08, 17.57], [5.69, 12.08, 17.57], [-3.8, 8.05, 17.57], [0.0, 16.1, 17.57], [0.0, 12.94, 17.57], [3.8, 11.22, 17.57], [0.0, 19.27, 17.57], [3.8, 15.62, 17.57], [1.56, 10.74, 19.13], [2.24, 13.42, 19.13], [5.35, 13.42, 19.13], [6.03, 10.74, 19.13], [0.0, 14.76, 19.47], [-3.8, 9.39, 19.47], [0.0, 20.13, 19.47], [3.8, 14.76, 19.47], [-1.56, 8.05, 19.81], [-2.24, 5.37, 19.81], [2.24, 16.1, 19.81], [1.56, 18.79, 19.81], [5.66, 12.14, 21.34], [1.94, 12.15, 21.34], [-1.89, 6.68, 21.35], [1.88, 17.41, 21.36], [-0.01, 13.44, 21.4], [3.8, 10.71, 21.37], [-3.8, 7.56, 21.36], [0.0, 16.58, 21.33], [3.79, 13.93, 21.38], [0.03, 21.04, 21.38], [-2.23, 5.36, 22.89], [-1.57, 8.07, 22.88], [1.53, 18.89, 22.76], [2.23, 16.11, 22.91], [-3.87, 9.23, 23.15], [0.05, 14.79, 23.41], [3.78, 14.85, 23.4], [-0.0, 20.1, 23.23], [2.24, 13.43, 23.62], [1.66, 10.74, 23.42], [5.89, 10.71, 23.49], [5.34, 13.44, 23.61], [1.96, 17.35, 25.53], [-1.94, 6.75, 25.15], [1.84, 11.93, 25.0], [5.72, 11.97, 25.0], [-3.91, 8.23, 25.16], [0.01, 16.26, 25.08], [0.06, 12.83, 25.19], [3.78, 11.83, 25.64], [0.18, 19.3, 25.14], [3.83, 15.88, 25.16], [1.62, 10.27, 26.12], [6.01, 10.46, 26.31], [-3.68, 9.69, 27.0], [0.02, 19.99, 26.99], [-1.86, 8.21, 27.1], [-5.77, 8.41, 27.55], [1.34, 9.65, 52.6], [-4.05, 14.6, 50.83], [-0.87, 11.02, 50.83], [1.34, 14.9, 51.17], [-1.04, 14.25, 51.17], [-3.87, 10.66, 51.18], [1.34, 12.74, 49.35], [1.35, 9.11, 49.18], [-4.17, 10.94, 47.48], [-0.74, 14.52, 47.49], [1.34, 11.05, 47.55], [-1.2, 10.95, 47.52], [-3.71, 14.53, 47.52], [1.34, 9.2, 45.76], [1.34, 12.78, 45.76], [-4.14, 14.57, 44.0], [-0.78, 10.99, 44.0], [1.34, 14.57, 44.0], [-1.18, 14.58, 44.0], [-3.74, 11.0, 44.0], [1.34, 12.78, 42.24], [1.34, 9.2, 42.24], [-4.14, 10.99, 40.48], [-0.78, 14.57, 40.48], [1.34, 10.99, 40.48], [-1.18, 11.0, 40.48], [-3.74, 14.57, 40.48], [1.34, 9.2, 38.72], [1.34, 12.78, 38.72], [-4.14, 14.57, 36.96], [-0.78, 10.99, 36.96], [1.34, 14.57, 36.96], [-1.18, 14.58, 36.96], [-3.74, 11.0, 36.96], [1.34, 12.78, 35.2], [1.34, 9.2, 35.2], [-4.24, 10.99, 33.4], [-0.72, 14.6, 33.48], [1.32, 10.97, 33.46], [-1.23, 10.94, 33.54], [-3.73, 14.42, 33.35], [1.51, 9.13, 31.87], [1.36, 12.7, 31.71], [-4.0, 14.72, 30.11], [-1.03, 11.15, 30.42], [1.52, 14.62, 29.98], [-1.01, 14.37, 30.01], [-3.99, 11.1, 29.62], [1.36, 10.27, 28.9], [1.34, 2.5, 52.6], [-4.05, 7.44, 50.83], [-0.87, 3.86, 50.83], [1.34, 7.75, 51.17], [-1.04, 7.09, 51.17], [3.72, 14.24, 51.18], [1.34, 5.59, 49.35], [1.35, 1.96, 49.18], [3.42, 14.52, 47.48], [-0.74, 7.37, 47.49], [1.34, 3.9, 47.55], [-1.2, 3.79, 47.52], [-3.71, 7.38, 47.52], [1.34, 2.05, 45.76], [1.34, 5.62, 45.76], [-4.14, 7.41, 44.0], [-0.78, 3.84, 44.0], [1.34, 7.41, 44.0], [-1.18, 7.42, 44.0], [3.86, 14.57, 44.0], [1.34, 5.63, 42.24], [1.34, 2.05, 42.24], [3.45, 14.57, 40.48], [-0.78, 7.41, 40.48], [1.34, 3.83, 40.48], [-1.18, 3.84, 40.48], [-3.74, 7.42, 40.48], [1.34, 2.05, 38.72], [1.34, 5.62, 38.72], [-4.14, 7.41, 36.96], [-0.78, 3.84, 36.96], [1.34, 7.41, 36.96], [-1.18, 7.42, 36.96], [3.86, 14.57, 36.96], [1.34, 5.63, 35.2], [1.34, 2.05, 35.2], [3.47, 14.53, 33.56], [-0.74, 7.43, 33.45], [1.34, 3.87, 33.27], [-1.16, 3.99, 33.4], [-3.73, 7.45, 33.45], [1.14, 2.12, 31.45], [1.51, 5.74, 31.53], [-4.27, 7.52, 29.95], [-0.86, 4.31, 30.11], [1.32, 7.82, 29.59], [-1.16, 7.57, 30.22], [3.94, 13.96, 30.07], [1.36, 3.3, 28.03], [1.34, 16.81, 52.6], [3.54, 11.02, 50.83], [-0.87, 18.18, 50.83], [-6.25, 11.32, 51.17], [6.55, 10.67, 51.17], [3.72, 7.08, 51.18], [-6.25, 9.16, 49.35], [1.35, 16.27, 49.18], [3.42, 7.36, 47.48], [6.85, 10.95, 47.49], [1.34, 18.21, 47.55], [-1.2, 18.1, 47.52], [3.88, 10.95, 47.52], [1.34, 16.36, 45.76], [-6.25, 9.2, 45.76], [3.45, 10.99, 44.0], [-0.78, 18.15, 44.0], [-6.25, 10.99, 44.0], [6.41, 11.0, 44.0], [3.86, 7.42, 44.0], [-6.25, 9.2, 42.24], [1.34, 16.36, 42.24], [3.45, 7.41, 40.48], [6.82, 10.99, 40.48], [1.34, 18.15, 40.48], [-1.18, 18.15, 40.48], [3.86, 11.0, 40.48], [1.34, 16.36, 38.72], [-6.25, 9.2, 38.72], [3.45, 10.99, 36.96], [-0.78, 18.15, 36.96], [-6.25, 10.99, 36.96], [6.41, 11.0, 36.96], [3.86, 7.42, 36.96], [-6.25, 9.2, 35.2], [1.34, 16.36, 35.2], [3.46, 7.38, 33.6], [6.93, 11.01, 33.52], [1.36, 18.24, 33.37], [-1.18, 17.95, 33.33], [3.95, 11.04, 33.68], [1.55, 16.29, 31.69], [-6.31, 9.17, 31.61], [3.82, 10.94, 30.65], [-0.74, 17.87, 29.84], [-6.3, 11.78, 28.9], [6.72, 10.58, 29.29], [3.81, 7.58, 29.52], [1.68, 16.1, 28.15]], "largest_force_eV_per_A": 0.061}, "notes_on_the_results": {"warnings": ["La₂Hf₂O₇'s bare levels, and so the dipole, are those of its partly filled plane, and may be far from a real surface's. So may the line-up, where the crystals hardly bond.", "Ba₂ZrS₄'s bare levels, and so the dipole, are those of its partly filled plane, and may be far from a real surface's. So may the line-up, where the crystals hardly bond.", "The joined cell has rearranged, moving an atom of S in Ba₂ZrS₄ by 1.3 Å, and another search could end elsewhere."]}, "run_times": ["structure search with the learned potential PET-MAD and D3 (367 atoms): 1,307 s on 16 vCPUs (AMD EPYC).", "r²SCAN+rVV10 potentials and edges of a bulk crystal in our DFT code, 2 runs (7 to 22 atoms): 7 to 9 s each on 16 vCPUs (AMD EPYC).", "HSE06 band edges of a bulk crystal in our DFT code (22 atoms): 20 s on 60 vCPUs (AMD EPYC).", "HSE06 band edges of a bulk crystal in our DFT code (7 atoms): 10 s on 16 vCPUs (AMD EPYC).", "r²SCAN+rVV10 relaxation of a slab in our DFT code (367 atoms): 1,297 s on 60 vCPUs (AMD EPYC).", "r²SCAN+rVV10 single point of a slab in our DFT code (367 atoms): 317 s on 60 vCPUs (AMD EPYC).", "r²SCAN+rVV10 relaxation of a slab in our DFT code, 2 runs (147 to 220 atoms): 406 to 612 s each on 16 vCPUs (AMD EPYC, Intel Xeon).", "r²SCAN+rVV10 single point of a slab in our DFT code, 2 runs (147 to 220 atoms): 164 to 352 s each on 16 vCPUs (Intel Xeon)."]}